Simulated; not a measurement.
{"property": "how strain changes a point defect's energies", "host": "SiGe ordered as zinc blende", "formula": "SiGe", "defect": "B on a site of Ge paired with a vacancy of Si", "symbol": "B_Ge–v_Si", "method": "Plane-wave PAW DFT, in a supercell of 256 sites with one k-point away from Γ, Gaussian smearing of 0.01 eV and no symmetry, at 0 K and without vibrations, dispersion or spin–orbit coupling. Each charge starts from its own lowest site, structure and spin, which a search of many sites, rebonded shapes and random moves had found in r²SCAN and HSE06, without strain and with an older build. Other low shapes or spins were tried again here, and any that came lower was taken. HSE06 relaxed the atoms to 0.005 eV/Å without strain, and to 0.01 at each strain of the series. DD-r²SCAN and r²SCAN each moved the atoms again, without strain. Each method has its own lattice and elastic constants, and its cutoff's middle is 390 eV in HSE06, 450 eV in DD-r²SCAN and 450 eV in r²SCAN. DD-r²SCAN is a dielectric-dependent global hybrid on r²SCAN, whose 7.7% of exact exchange is the inverse of r²SCAN's optical permittivity. G₀W₀ gives only the slope of the host's gap, on r²SCAN's orbitals and lattice and among 6×6×6 k-points. Each relaxed cell was searched for lower electronic states, with an open shell's net spin held. A strained one starts from the unstrained structure and magnetic order, so another form may come lower under strain. Dipoles come from the stress less the perfect supercell's, averaged over the defect's own symmetry. Charged formation energies have Kumagai and Oba's correction, with r²SCAN's static permittivity and its slope in the strain. Their dipoles take the band edge's own slope, in place of the program's estimated offset.", "known_error": "Against measurements, and as a share of their mean size, HSE06 missed the volumes of 12 dopants in Si, Ge, GaAs and diamond by 20% on average, the pressure shifts of 16 levels in Si, Ge, GaAs and InP by 19%, and the traceless dipoles of 6 defects in Si and diamond by 26%, with every clear sign right. Most of those levels' shifts are largely the band's own. No other host was checked, and so no oxide or nitride.", "definitions": "Strain and stress are positive in tension. The conventional cell's a lies along x and its b in the plane of x and y, and tensors are listed as xx, yy, zz, yz, xz and xy. The elastic dipole is minus the formation energy's slope in the strain, with the atoms' chemical potentials fixed. The relaxation volume is that energy's slope in the pressure, where 1 Å³ is 6.24 meV/GPa. It's the crystal's change of volume at a fixed number of sites. An atom's listed neighbours are only its nearest, and may leave out bonds that are over about a tenth longer. So these volumes and the series leave out the new site that a vacancy's atom may take elsewhere, which its formation volume and enthalpy would include. A charged defect's values depend on where its electrons go, and have the Fermi level tied to the valence band's top unless they name the conduction band. Where a strain splits either edge, dipoles and slopes take its mean, while the series takes the highest valence state and the lowest conduction one. Under biaxial strain the crystal is a film on the named plane with a free face, and under uniaxial stress a bar along the named direction with free sides, both by linear elasticity. Slopes are for the printed orientation under each equivalent plane or direction. The series takes at each sign the one that lowers the energy most, as if the defect could turn. Each charge is oriented and turned by itself, so the difference of two charges' printed slopes needn't be a level's.", "notes": ["At the charge -1: Another spin lay close in the search, so the spin is uncertain.", "By the search it can also take the charge -2, at which it wasn't strained.", "At a biaxial strain of -2% in HSE06, the charge +1 may have changed its form, as an atom moved 0.31 Å."], "host_crystal": {"space_group": "F-43m", "a_b_c_Å": {"HSE06": [5.551, 5.551, 5.551], "DD-r²SCAN": [5.539, 5.539, 5.539], "r²SCAN": [5.547, 5.547, 5.547]}, "volume_per_atom_Å3": {"HSE06": 21.38, "DD-r²SCAN": 21.24, "r²SCAN": 21.33}, "bulk_modulus_GPa": {"HSE06": 85, "DD-r²SCAN": 87, "r²SCAN": 84}, "elastic_constants_in_HSE06_GPa": {"C11": 150, "C12": 53, "C44": 76}, "band_gap_eV": {"HSE06": 1.1, "DD-r²SCAN": 1.08, "r²SCAN": 0.77}, "gap_under_pressure_meV_per_GPa": {"HSE06": -17.6, "DD-r²SCAN": -16.5, "r²SCAN": -17.5, "G₀W₀": -11.4}, "dipole_to_add_per_unit_charge_for_the_conduction_band_in_HSE06_eV": [-1.5, -1.5, -1.5, 0.0, 0.0, 0.0]}, "states": [{"charge": 1, "net_spin_μB": 0, "structure_in_HSE06": {"point_group_within_0.04_Å": "3m", "in_words": "One B has 3 Si at 2.04 Å, and lies 0.57 Å from a site of Ge, which in the perfect crystal has 4 neighbours at a mean 2.40 Å. A site of Si, which in the perfect crystal has 4 neighbours at a mean 2.40 Å, is empty, with 3 Ge at 2.32 to 2.34 Å and 1 B at 2.97 Å from its middle.", "nearest_atoms_Å": ["B -0.86 -0.86 0.86", "Si -1.81 0.67 1.81", "Si -1.81 -1.81 -0.67", "Si 0.67 -1.81 1.81", "Ge 2.23 -0.42 -2.23", "Ge -0.42 2.23 -2.23", "Ge 2.24 2.24 0.43"]}, "Bader_charges_and_volumes_in_HSE06": "B -1.56 e and 23.0 Å³; the perfect host's Ge -0.29 e and 23.2 Å³; the perfect host's Si +0.29 e and 19.6 Å³", "elastic_dipole_eV": {"HSE06": [-9.9, -9.9, -9.9, -4.9, -4.9, 4.9], "DD-r²SCAN": [-10.1, -10.1, -10.1, -4.8, -4.8, 4.8], "r²SCAN": [-10.1, -10.1, -10.1, -4.7, -4.7, 4.7]}, "relaxation_volume_Å3": {"HSE06": -18.6, "DD-r²SCAN": -18.6, "r²SCAN": -19.2}, "relaxation_volume_with_the_Fermi_level_at_the_conduction_band_Å3": {"HSE06": -21.4, "DD-r²SCAN": -21.2, "r²SCAN": -22.0}, "slopes_of_the_formation_energy": {"meV_per_%_of_biaxial_strain": {"(0 0 1), (0 1 0), (1 0 0)": {"HSE06": 127, "DD-r²SCAN": 130, "r²SCAN": 131}}, "meV_per_%_of_strain_under_uniaxial_stress": {"[1 1 0], [1 0 -1], [0 1 -1]": {"HSE06": 10, "DD-r²SCAN": 13, "r²SCAN": 15}, "[1 -1 0], [0 1 1], [1 0 1]": {"HSE06": 112, "DD-r²SCAN": 113, "r²SCAN": 112}}}}, {"charge": 0, "net_spin_μB": 1, "structure_in_HSE06": {"point_group_within_0.04_Å": "m", "in_words": "One B has 3 Si at 2.04 Å, and lies 0.57 Å from a site of Ge, which in the perfect crystal has 4 neighbours at a mean 2.40 Å. A site of Si, which in the perfect crystal has 4 neighbours at a mean 2.40 Å, is empty, with 2 Ge at 2.13 Å, 1 Ge at 2.35 Å and 1 B at 2.97 Å from its middle. The host's other largest moves are Ge by 0.33 Å and Ge by 0.33 Å. The largest moments, in μB, are 0.41 on Ge.", "nearest_atoms_Å": ["B -0.86 -0.86 0.86", "Si -1.80 0.67 1.82", "Si 0.67 -1.80 1.81", "Si -1.80 -1.80 -0.68", "Ge 2.02 -0.28 -2.23", "Ge -0.28 2.03 -2.23", "Ge 2.23 2.23 0.48"]}, "Bader_charges_and_volumes_in_HSE06": "B -1.56 e and 22.6 Å³", "elastic_dipole_eV": {"HSE06": [-14.2, -14.2, -8.5, -2.2, -2.2, 8.4], "DD-r²SCAN": [-13.7, -13.7, -8.4, -2.0, -2.0, 7.9], "r²SCAN": [-13.3, -13.3, -8.6, -2.0, -2.0, 7.3]}, "relaxation_volume_Å3": {"HSE06": -23.1, "DD-r²SCAN": -22.1, "r²SCAN": -22.4}, "slopes_of_the_formation_energy": {"meV_per_%_of_biaxial_strain": {"(0 0 1)": {"HSE06": 223, "DD-r²SCAN": 215, "r²SCAN": 206}, "(0 1 0), (1 0 0)": {"HSE06": 126, "DD-r²SCAN": 125, "r²SCAN": 126}}, "meV_per_%_of_strain_under_uniaxial_stress": {"[1 1 0]": {"HSE06": 20, "DD-r²SCAN": 22, "r²SCAN": 24}, "[1 -1 0]": {"HSE06": 194, "DD-r²SCAN": 185, "r²SCAN": 175}, "[1 0 -1], [0 1 -1]": {"HSE06": 38, "DD-r²SCAN": 40, "r²SCAN": 40}, "[0 1 1], [1 0 1]": {"HSE06": 83, "DD-r²SCAN": 81, "r²SCAN": 82}}}}, {"charge": -1, "net_spin_μB": 2, "structure_in_HSE06": {"point_group_within_0.04_Å": "3m", "in_words": "One B has 3 Si at 2.04 Å, and lies 0.55 Å from a site of Ge, which in the perfect crystal has 4 neighbours at a mean 2.40 Å. A site of Si, which in the perfect crystal has 4 neighbours at a mean 2.40 Å, is empty, with 3 Ge at 2.16 Å and 1 B at 2.96 Å from its middle. The largest moments, in μB, are 0.31 on Ge, 0.31 on Ge and 0.31 on Ge.", "nearest_atoms_Å": ["B -0.85 -0.85 0.85", "Si -1.80 0.68 1.80", "Si -1.80 -1.80 -0.68", "Si 0.68 -1.80 1.80", "Ge 2.12 -0.36 -2.12", "Ge -0.36 2.12 -2.12", "Ge 2.12 2.12 0.36"]}, "Bader_charges_and_volumes_in_HSE06": "B -1.55 e and 22.4 Å³", "elastic_dipole_eV": {"HSE06": [-12.4, -12.4, -12.4, -2.6, -2.6, 2.6], "DD-r²SCAN": [-12.2, -12.2, -12.2, -2.4, -2.4, 2.4], "r²SCAN": [-12.2, -12.2, -12.2, -2.3, -2.3, 2.3]}, "relaxation_volume_Å3": {"HSE06": -23.3, "DD-r²SCAN": -22.6, "r²SCAN": -23.1}, "relaxation_volume_with_the_Fermi_level_at_the_conduction_band_Å3": {"HSE06": -20.5, "DD-r²SCAN": -19.9, "r²SCAN": -20.3}, "slopes_of_the_formation_energy": {"meV_per_%_of_biaxial_strain": {"(0 0 1), (0 1 0), (1 0 0)": {"HSE06": 160, "DD-r²SCAN": 159, "r²SCAN": 158}}, "meV_per_%_of_strain_under_uniaxial_stress": {"[1 1 0], [1 0 -1], [0 1 -1]": {"HSE06": 50, "DD-r²SCAN": 52, "r²SCAN": 53}, "[1 -1 0], [0 1 1], [1 0 1]": {"HSE06": 104, "DD-r²SCAN": 101, "r²SCAN": 100}}}}], "levels": [{"transition": "(+1/0)", "above_the_valence_band_eV": {"HSE06": 0.16, "DD-r²SCAN": 0.11, "r²SCAN": 0.01}, "growth_of_its_distance_from_the_valence_band_meV_per_GPa": {"HSE06": -28, "DD-r²SCAN": -22, "r²SCAN": -20}, "growth_of_its_distance_from_the_conduction_band_meV_per_GPa": {"HSE06": 11, "DD-r²SCAN": 5, "r²SCAN": 2}}, {"transition": "(0/-1)", "above_the_valence_band_eV": {"HSE06": 0.44, "DD-r²SCAN": 0.38, "r²SCAN": 0.26}, "growth_of_its_distance_from_the_valence_band_meV_per_GPa": {"HSE06": -2, "DD-r²SCAN": -3, "r²SCAN": -5}, "growth_of_its_distance_from_the_conduction_band_meV_per_GPa": {"HSE06": -16, "DD-r²SCAN": -13, "r²SCAN": -13}}], "agreement_of_the_methods": "Each of the defect's volumes and slopes has 3 methods. Of the 21 that aren't close to zero, they agree on every sign, and their range is a median 4% of the largest size. They agree on the order of the charges' volumes.", "series_in_HSE06": {"hydrostatic_pressure": {"volume_change_%": [-1.5, 0.0, 1.5], "pressure_GPa": [1.32, 0.0, -1.23], "band_gap_eV": [1.074, 1.096, 1.118], "charge_+1": {"change_in_formation_energy_meV": [-163, 0, 136], "the_same_at_the_conduction_band_meV": [-185, 0, 157], "mean_distance_from_B_to_its_3_nearest_Si_Å": [2.026, 2.036, 2.047], "mean_distance_from_an_empty_site_of_Si_to_its_neighbours_Å": [2.429, 2.488, 2.543]}, "charge_0": {"change_in_formation_energy_meV": [-198, 0, 171], "mean_distance_from_B_to_its_3_nearest_Si_Å": [2.027, 2.037, 2.047], "mean_distance_from_an_empty_site_of_Si_to_its_neighbours_Å": [2.351, 2.398, 2.445]}, "charge_-1": {"change_in_formation_energy_meV": [-199, 0, 174], "mean_distance_from_B_to_its_3_nearest_Si_Å": [2.029, 2.039, 2.048], "mean_distance_from_an_empty_site_of_Si_to_its_neighbours_Å": [2.318, 2.36, 2.4]}, "(+1/0)_above_the_valence_band_eV": [0.128, 0.163, 0.198], "(0/-1)_above_the_valence_band_eV": [0.435, 0.436, 0.439]}, "biaxial_strain_on_(0 0 1)_unless_another_is_named": {"strain_%": [-2.0, -1.0, 0.0, 1.0, 2.0], "stress_GPa": [-3.53, -1.71, 0.0, 1.6, 3.09], "volume_change_per_unit_strain": 1.29, "band_gap_eV": [0.855, 0.977, 1.096, 0.923, 0.755], "rise_of_the_valence_top_beyond_its_mean_slope_meV": [99, 47, 0, 88, 174], "what_spin–orbit_coupling_would_add_to_that_rise_meV": [1, 0, 0, -29, -40], "charge_+1": {"change_in_formation_energy_meV": [-307, -118, 0, 191, 338], "the_same_at_the_conduction_band_meV": [-549, -237, 0, 18, -3], "mean_distance_from_B_to_its_3_nearest_Si_Å": [2.019, 2.028, 2.036, 2.045, 2.053], "mean_distance_from_an_empty_site_of_Si_to_its_neighbours_Å": [2.407, 2.443, 2.488, 2.536, 2.582]}, "charge_0": {"plane": ["(0 0 1)", "(0 0 1)", null, "(0 1 0)", "(0 1 0)"], "change_in_formation_energy_meV": [-561, -252, 0, 106, 177], "mean_distance_from_B_to_its_3_nearest_Si_Å": [2.019, 2.028, 2.037, 2.045, 2.053], "mean_distance_from_an_empty_site_of_Si_to_its_neighbours_Å": [2.328, 2.358, 2.398, 2.437, 2.481]}, "charge_-1": {"change_in_formation_energy_meV": [-505, -228, 0, 52, 71], "mean_distance_from_B_to_its_3_nearest_Si_Å": [2.021, 2.03, 2.039, 2.047, 2.055], "mean_distance_from_an_empty_site_of_Si_to_its_neighbours_Å": [2.29, 2.324, 2.36, 2.395, 2.43]}, "(+1/0)_above_the_valence_band_eV": [-0.09, 0.029, 0.163, 0.078, 0.002], "notes": ["At -2%, (+1/0) lies in the valence band, so the charge +1 isn't stable in the gap there, though the supercell holds it."], "(0/-1)_above_the_valence_band_eV": [0.492, 0.46, 0.436, 0.383, 0.33]}, "uniaxial_stress_along_[1 1 0]_unless_another_is_named": {"strain_%": [-1.0, 0.0, 1.0], "stress_GPa": [-1.62, 0.0, 1.55], "volume_change_per_unit_strain": 0.62, "band_gap_eV": [0.991, 1.096, 1.006], "rise_of_the_valence_top_beyond_its_mean_slope_meV": [71, 0, 42], "what_spin–orbit_coupling_would_add_to_that_rise_meV": [-24, 0, -8], "charge_+1": {"direction": ["[1 -1 0]", null, "[1 1 0]"], "change_in_formation_energy_meV": [-69, 0, 44], "the_same_at_the_conduction_band_meV": [-174, 0, -46], "mean_distance_from_B_to_its_3_nearest_Si_Å": [2.03, 2.036, 2.038], "mean_distance_from_an_empty_site_of_Si_to_its_neighbours_Å": [2.467, 2.488, 2.507]}, "charge_0": {"direction": ["[1 -1 0]", null, "[1 1 0]"], "change_in_formation_energy_meV": [-210, 0, 11], "mean_distance_from_B_to_its_3_nearest_Si_Å": [2.031, 2.037, 2.039], "mean_distance_from_an_empty_site_of_Si_to_its_neighbours_Å": [2.377, 2.398, 2.415]}, "charge_-1": {"direction": ["[1 -1 0]", null, "[1 1 0]"], "change_in_formation_energy_meV": [-184, 0, -2], "mean_distance_from_B_to_its_3_nearest_Si_Å": [2.033, 2.039, 2.041], "mean_distance_from_an_empty_site_of_Si_to_its_neighbours_Å": [2.344, 2.36, 2.377]}, "(+1/0)_above_the_valence_band_eV": [0.022, 0.163, 0.131], "(0/-1)_above_the_valence_band_eV": [0.462, 0.436, 0.423]}}, "run_times": ["r²SCAN relaxation and search for lower states of the perfect supercell, in the DFT code (256 atoms): 131 s on 32 vCPUs (AMD EPYC).", "r²SCAN relaxation, in the DFT code, 8 runs (255 atoms): 123 to 913 s each on 16 vCPUs (AMD EPYC, Intel Xeon).", "HSE06 relaxation and search for lower states of the perfect supercell, in the DFT code (256 atoms): 55 s on one H200.", "HSE06 relaxation and search for lower states, in the DFT code, 3 runs (255 atoms): 55 to 63 s each on one H200.", "HSE06 relaxations and searches for lower states under strain of the perfect supercell, in the DFT code, 4 runs (256 atoms): 92 to 180 s each on one H200.", "HSE06 relaxations and searches for lower states under strain, in the DFT code, 3 runs (255 atoms): 405 to 437 s each on one H200.", "HSE06 relaxations and searches for lower states under strain of the perfect supercell, in the DFT code (256 atoms): 205 s on one H100.", "HSE06 relaxation, in the DFT code, 2 runs (255 atoms): 17 to 26 s each on one H200.", "DD-r²SCAN relaxation and search for lower states of the perfect supercell, in the DFT code (256 atoms): 74 s on one H200.", "DD-r²SCAN relaxation and search for lower states, in the DFT code, 3 runs (255 atoms): 79 to 90 s each on one H200.", "r²SCAN relaxation and search for lower states, in the DFT code, 3 runs (255 atoms): 288 to 1,291 s each on 32 vCPUs (AMD EPYC, Intel Xeon)."]}